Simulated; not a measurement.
{"title": "Ordered monolayers of R–PO(OH)₂ (R = 11-hydroxyundecyl) on bare Rh(111)", "method": "Plane-wave PAW DFT in VASP 6.6.1, at 0 K with no vibrations. rev-vdW-DF2 relaxed the structures, and r²SCAN+rVV10, optB88-vdW and BEEF-vdW are single points on those. The three vdW-DFs use VASP's recommended PAW datasets at 500 eV, and r²SCAN+rVV10 harder ones at 600 eV. The single points have real-space projectors, a dipole correction and on a metal a finer mesh of k-points than the relaxations. Smearing is Gaussian, of 0.15 eV on a metal and otherwise 0.03, and energies are extrapolated to none. At each density, rigid molecules with extended chains were packed from random starts, the learned potential PET-MAD-S with D3 relaxed and varied the best of those, and DFT relaxed the lowest few. The free molecule is the lowest of up to four conformers, with its chain extended. A second search on the potential began from the lowest arrangements of the heads and their protons that it had found with ethyl tails.", "known_errors": "This kind of calculation missed our marks against measured monolayers, each of which was compared at its measured density, or else at the one with the lowest energy per molecule. For 33 layers the change of work function was off by 0.5 to 0.6 eV (69 to 87%, by the functional), mostly too negative, which is about as poor as guessing one value. Only 8 of those were measured from a clean face, and there rev-vdW-DF2 was off by 0.4 eV (56%). The tilts of 22 were off by 23° (109%), mostly too large. The thicknesses of 13 were off by 18%, and the densities of 18 by 19%, both mostly too small. The energies are unchecked. A second, harder search of 55 random layers found a packing over 0.1 eV lower for 3 of them, by up to 0.3 eV (16%). It moved their changes of work function, which depend strongly on the packing, by about 0.14 eV (12%) on average, and by up to 1.6 eV. Finer k-points moved 16 layers' energies by at most 0.02 eV (0.3% on average). The layer is a perfect crystal with at most three molecules in its cell, on a flat face. So small a cell can space the heads unevenly, which overstates a layer's crowding. A real layer has disordered chains, domains and pinholes, and may rebuild the face, as thiolates do on Cu, Ag and Au by binding adatoms. The search started from the stated form of the head, with acidic protons free to move, so another form may be lower. No barrier to forming the layer, or to its falling apart, was calculated. The energies leave out the entropy that a gas loses on binding, and any solvent, so they don't by themselves say which density forms. ", "face": {"name": "bare Rh(111)", "made": "The slab was cut from the bulk crystal, with 4 atomic layers. The lowest 2 are held at the bulk's places. It keeps the lattice constants of r²SCAN+rVV10, and was relaxed again in each layer's own cell.", "caveat": "In r²SCAN+rVV10 this slab is slightly lower with weak magnetic moments, which are probably an artefact of the functional."}, "molecule": {"formula": "C₁₁H₂₅O₄P", "smiles": "OP(=O)(O)CCCCCCCCCCCO", "R": "11-hydroxyundecyl"}, "equation": "R–PO(OH)₂ → RPO₃H* + ½ H₂", "notation": "* marks what is on the face, and a negative energy is downhill from the clean face and the gas. A tilt is from the face's normal, and the thickness runs from the clean face's highest atom to each molecule's highest, both other than H, and is averaged over the cell's molecules. The change of work function is that of the vacuum level over the face, against that under the slab.", "layers": [{"molecules_per_nm²": 4.6, "area_per_molecule_Å²": 21.7, "molecules_in_the_cell": 2, "k_points": "5×9", "energy_of_the_equation_per_molecule_eV": {"rev-vdW-DF2": -2.41, "r²SCAN+rVV10": -2.69, "optB88-vdW": -2.94, "BEEF-vdW": -1.75}, "energy_per_area_in_rev-vdW-DF2_eV_per_nm²": -11.1, "change_of_work_function_eV": {"rev-vdW-DF2": -1.71, "r²SCAN+rVV10": -1.62, "optB88-vdW": -1.65, "BEEF-vdW": -1.46}, "work_function_of_the_clean_slab_eV": {"rev-vdW-DF2": 5.46, "r²SCAN+rVV10": 5.25, "optB88-vdW": 5.47, "BEEF-vdW": 5.36}, "tilt_of_each_tail_degrees": [36, 35], "thickness_Å": 15.5, "gauche_bonds_within_the_cell's_tails": 0, "each_molecule's_bonds_to_the_face_Å": ["O–Rh 2.10, O–Rh 2.13", "O–Rh 2.11, O–Rh 2.15"], "packings_relaxed_with_the_potential": 240, "DFT's_other_packings_above_it_eV_per_molecule": [0.06, 0.08, 0.09, 0.23]}, {"molecules_per_nm²": 4.02, "area_per_molecule_Å²": 24.9, "molecules_in_the_cell": 1, "k_points": "8×9", "energy_of_the_equation_per_molecule_eV": {"rev-vdW-DF2": -2.42, "r²SCAN+rVV10": -2.74, "optB88-vdW": -2.94, "BEEF-vdW": -1.72}, "energy_per_area_in_rev-vdW-DF2_eV_per_nm²": -9.7, "change_of_work_function_eV": {"rev-vdW-DF2": -1.63, "r²SCAN+rVV10": -1.56, "optB88-vdW": -1.6, "BEEF-vdW": -1.43}, "work_function_of_the_clean_slab_eV": {"rev-vdW-DF2": 5.46, "r²SCAN+rVV10": 5.25, "optB88-vdW": 5.47, "BEEF-vdW": 5.37}, "tilt_of_each_tail_degrees": [47], "thickness_Å": 13.4, "gauche_bonds_within_the_cell's_tails": 0, "each_molecule's_bonds_to_the_face_Å": ["O–Rh 2.12, O–Rh 2.14"], "packings_relaxed_with_the_potential": 240, "DFT's_other_packings_above_it_eV_per_molecule": [0.01, 0.08, 0.16]}, {"molecules_per_nm²": 3.22, "area_per_molecule_Å²": 31.1, "molecules_in_the_cell": 1, "k_points": "6×9", "energy_of_the_equation_per_molecule_eV": {"rev-vdW-DF2": -2.39, "r²SCAN+rVV10": -2.66, "optB88-vdW": -2.87, "BEEF-vdW": -1.85}, "energy_per_area_in_rev-vdW-DF2_eV_per_nm²": -7.7, "change_of_work_function_eV": {"rev-vdW-DF2": -0.96, "r²SCAN+rVV10": -0.9, "optB88-vdW": -0.94, "BEEF-vdW": -0.79}, "work_function_of_the_clean_slab_eV": {"rev-vdW-DF2": 5.46, "r²SCAN+rVV10": 5.26, "optB88-vdW": 5.47, "BEEF-vdW": 5.37}, "tilt_of_each_tail_degrees": [53], "thickness_Å": 12.0, "gauche_bonds_within_the_cell's_tails": 0, "each_molecule's_bonds_to_the_face_Å": ["O–Rh 2.11, O–Rh 2.14"], "packings_relaxed_with_the_potential": 239, "DFT's_other_packings_above_it_eV_per_molecule": [0.08, 0.1, 0.17]}], "between_the_densities": {"molecules_per_nm²_with_the_lowest_energy_per_molecule": {"rev-vdW-DF2": 4.02, "r²SCAN+rVV10": 4.02, "optB88-vdW": 4.02, "BEEF-vdW": 3.22}, "one_density_is_within_0.05_eV_of_the_lowest_in_every_method": false, "energy_of_each_added_molecule_eV": {"from 3.22 to 4.02 per nm²": {"rev-vdW-DF2": -2.5, "r²SCAN+rVV10": -3.1, "optB88-vdW": -3.2, "BEEF-vdW": -1.2}, "from 4.02 to 4.60 per nm²": {"rev-vdW-DF2": -2.3, "r²SCAN+rVV10": -2.4, "optB88-vdW": -2.9, "BEEF-vdW": -2.0}}, "note": "An added molecule's energy is a small difference between two layers, which magnifies their errors several times."}, "structure_of_one_layer": {"molecules_per_nm²": 4.6, "cell_Å": [[-6.696, -6.959, 0.0], [4.018, -2.32, 0.0], [0.0, 0.0, 42.0]], "atoms_Å": ["Rh 2.68 -3.09 1.00 held", "Rh 0.00 -1.55 3.19 held", "Rh 1.35 -2.32 5.37", "Rh 2.66 -3.13 7.54", "Rh 0.00 -3.09 1.00 held", "Rh 1.34 -3.87 3.19 held", "Rh -1.33 -2.32 5.33", "Rh -0.01 -3.11 7.48", "Rh -2.68 -7.73 1.00 held", "Rh -5.36 -6.19 3.19 held", "Rh -4.02 -6.96 5.38", "Rh -2.68 -7.74 7.51", "Rh 1.34 -0.77 1.00 held", "Rh 2.68 -1.55 3.19 held", "Rh 0.00 0.00 5.37", "Rh 1.34 -0.78 7.58", "Rh -1.34 -5.41 1.00 held", "Rh 0.00 -6.19 3.19 held", "Rh -2.68 -4.65 5.36", "Rh -1.32 -5.40 7.58", "Rh -4.02 -5.41 1.00 held", "Rh -2.68 -6.19 3.19 held", "Rh -1.33 -6.95 5.40", "Rh -4.02 -5.42 7.60", "Rh -2.68 -3.09 1.00 held", "Rh -1.34 -3.87 3.19 held", "Rh 0.00 -4.64 5.34", "Rh -2.68 -3.09 7.47", "O -5.49 -7.84 9.70", "P -6.87 -7.69 10.38", "O -8.04 -8.27 9.57", "O -7.16 -6.16 10.70", "C -6.74 -8.58 11.94", "C -7.96 -8.50 12.85", "C -7.80 -9.43 14.05", "C -9.04 -9.53 14.94", "C -8.85 -10.52 16.09", "C -10.05 -10.68 17.01", "C -9.81 -11.71 18.11", "C -11.00 -11.89 19.06", "C -10.74 -12.93 20.15", "C -11.95 -13.14 21.07", "C -11.69 -14.17 22.16", "O -12.87 -14.52 22.89", "H -8.06 -5.84 10.34", "H -5.83 -8.21 12.45", "H -6.53 -9.62 11.65", "H -8.86 -8.80 12.28", "H -8.12 -7.46 13.19", "H -7.55 -10.44 13.69", "H -6.94 -9.11 14.66", "H -9.91 -9.84 14.33", "H -9.30 -8.53 15.35", "H -8.58 -11.51 15.66", "H -7.97 -10.22 16.69", "H -10.31 -9.70 17.46", "H -10.94 -10.97 16.41", "H -9.56 -12.69 17.65", "H -8.92 -11.42 18.70", "H -11.25 -10.92 19.53", "H -11.89 -12.19 18.48", "H -10.46 -13.89 19.68", "H -9.86 -12.62 20.75", "H -12.82 -13.48 20.47", "H -12.23 -12.18 21.53", "H -10.90 -13.80 22.84", "H -11.34 -15.12 21.72", "H -13.26 -13.70 23.27", "O -1.30 -4.96 9.69", "P -2.66 -4.95 10.44", "O -3.81 -5.62 9.69", "O -3.08 -3.46 10.82", "C -2.30 -5.78 12.00", "C -3.48 -5.97 12.96", "C -3.10 -6.93 14.10", "C -4.21 -7.16 15.12", "C -3.85 -8.19 16.19", "C -4.97 -8.42 17.21", "C -4.62 -9.46 18.27", "C -5.76 -9.69 19.27", "C -5.42 -10.73 20.35", "C -6.58 -10.98 21.31", "C -6.24 -12.02 22.37", "O -7.44 -12.34 23.10", "H -3.92 -3.13 10.36", "H -1.49 -5.20 12.48", "H -1.89 -6.75 11.70", "H -4.34 -6.38 12.41", "H -3.80 -5.00 13.38", "H -2.80 -7.90 13.66", "H -2.20 -6.54 14.62", "H -5.13 -7.49 14.59", "H -4.48 -6.20 15.60", "H -3.59 -9.15 15.70", "H -2.93 -7.86 16.72", "H -5.23 -7.46 17.70", "H -5.89 -8.74 16.67", "H -4.36 -10.42 17.79", "H -3.71 -9.14 18.82", "H -6.03 -8.74 19.75", "H -6.66 -10.02 18.73", "H -5.13 -11.68 19.86", "H -4.53 -10.40 20.92", "H -7.46 -11.33 20.75", "H -6.88 -10.04 21.81", "H -5.47 -11.62 23.05", "H -5.83 -12.93 21.89", "H -7.19 -12.83 23.90"]}, "run_times": ["rev-vdW-DF2 relaxation of a molecule in VASP, with the learned potential PET-MAD-S choosing the steps, 4 runs (41 atoms): 391 to 635 s each on 32 vCPUs (AMD EPYC).", "single points of a molecule in VASP, in rev-vdW-DF2, optB88-vdW, BEEF-vdW (41 atoms): 490 s on 32 vCPUs (AMD EPYC).", "single points of a molecule in VASP, in r²SCAN+rVV10 (41 atoms): 431 s on 32 vCPUs (AMD EPYC).", "rev-vdW-DF2 relaxation of a molecule in VASP, with the learned potential PET-MAD-S choosing the steps (2 atoms): 160 s on 8 vCPUs (AMD EPYC).", "single points of a molecule in VASP, in rev-vdW-DF2, optB88-vdW, BEEF-vdW (2 atoms): 206 s on 8 vCPUs (AMD EPYC).", "single points of a molecule in VASP, in r²SCAN+rVV10 (2 atoms): 183 s on 8 vCPUs (AMD EPYC).", "search over packings with the learned potential PET-MAD-S and D3, 6 runs (52 to 108 atoms): 280 to 1,177 s each on 32 vCPUs (AMD EPYC, Intel Xeon).", "rev-vdW-DF2 relaxation in VASP, with the learned potential PET-MAD-S choosing the steps, 13 runs (56 to 108 atoms): 884 to 10,907 s each on 32 vCPUs (AMD EPYC, Intel Xeon).", "rev-vdW-DF2 relaxation in VASP, with the learned potential PET-MAD-S choosing the steps, 7 runs (16 to 28 atoms): 943 to 4,140 s each on 16 vCPUs (AMD EPYC, Intel Xeon).", "single points in VASP, in rev-vdW-DF2, optB88-vdW, BEEF-vdW, 4 runs (56 to 108 atoms): 1,897 to 7,056 s each on 32 vCPUs (Intel Xeon).", "single points in VASP, in r²SCAN+rVV10, 6 runs (16 to 108 atoms): 2,300 to 14,069 s each on 32 vCPUs (AMD EPYC, Intel Xeon).", "single points in VASP, in rev-vdW-DF2, with spin, 3 runs (56 to 108 atoms): 1,246 to 2,447 s each on 32 vCPUs (AMD EPYC).", "single points in VASP, in rev-vdW-DF2, optB88-vdW, BEEF-vdW, 4 runs (16 to 28 atoms): 2,597 to 6,991 s each on 16 vCPUs (AMD EPYC, Intel Xeon).", "search over packings with the learned potential PET-MAD-S and D3, 12 runs (28 to 60 atoms): 192 to 427 s each on 16 vCPUs (AMD EPYC, Intel Xeon)."]}